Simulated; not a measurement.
{"formula": "BaAuCmSe3", "space_group": "Cmcm", "property": "Bader charges", "method": {"name": "r²SCAN+rVV10, with Bader's analysis of the density", "program": "our DFT code", "known_error": "In our tests on over 100 crystals, our DFT code's and VASP's mean charges of an element differed by 0.01 e in the median, and by about 0.3 e at most, in perchlorates, where our DFT code's match a calculation with all the electrons."}, "notes": ["Sites are numbered by element in the order of the structure's list, and are given only where an element's atoms differ by 0.05 e or more.", "A Bader charge is not an oxidation state: in a salt it's usually smaller, and in an alloy it also counts how the atoms share the space.", "Our own script averages the atoms' charges, and gives any maximum of the density on a bond between two like atoms of a non-metal or metalloid to those atoms.", "The values leave out spin–orbit coupling.", "The remaining notes are on the crystal's structure and ground state.", "Nearly all the compounds of Cm from which the hull is built are copies of like elements' compounds, so a missing competing phase is likelier than usual.", "The gap in r²SCAN+rVV10 is typically 20 to 30% too narrow, by our tests.", "r²SCAN+rVV10 can choose the wrong magnetic order, or give one to a crystal that really has none."], "structure": {"cell": {"a": 4.255, "b": 14.132, "c": 10.777}, "sites": [["Ba", "4c", 0, 0.2486, 0.25], ["Au", "4c", 0, 0.5353, 0.25], ["Cm", "4a", 0, 0, 0], ["Se", "4c", 0, 0.9203, 0.25], ["Se", "8f", 0, 0.3597, 0.5525]], "relaxed_in": "r²SCAN+rVV10", "starting_structure": "a guess, made by putting other elements into another crystal's structure, with its cell estimated from like compounds, by learned potentials and a fit to DFT's volumes"}, "values": {"mean_charges_e": {"Ba": 1.46, "Au": -0.22, "Cm": 1.76, "Se": -1.0}, "charges_of_unlike_sites_e": {"Se1": -0.94, "Se2": -1.03}, "mean_basin_volumes_Å3": {"Ba": 26.6, "Au": 23.5, "Cm": 19.9, "Se": 30.7}}, "ground_state": {"method": "r²SCAN+rVV10", "program": "our DFT code", "energy_above_hull_meV_per_atom": 0, "magnetic_order": "antiferromagnetic"}, "run_times": {"this_property": ["Our DFT code, r²SCAN+rVV10 single point with Bader charges (24 atoms, 72 k-points, spin-polarised): 95 s on 16 vCPUs (Intel Xeon)."]}}